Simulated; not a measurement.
{"formula": "Sc10In3Bi3", "space_group": "P-62m", "property": "Bader charges", "method": {"name": "r²SCAN, with Bader's analysis of the density", "program": "our DFT code", "known_error": "In our tests on over 100 crystals, our DFT code's and VASP's mean charges of an element differed by 0.01 e in the median, and by about 0.3 e at most, in perchlorates, where our DFT code's match a calculation with all the electrons."}, "notes": ["Sites are numbered by element in the order of the structure's list, and are given only where an element's atoms differ by 0.05 e or more.", "A Bader charge is not an oxidation state: in a salt it's usually smaller, and in an alloy it also counts how the atoms share the space.", "Our own script averages the atoms' charges, and gives any maximum of the density on a bond between two like atoms of a non-metal or metalloid to those atoms.", "Electrons between the atoms, as in an electride, count as an atom's unless the density has a maximum there.", "The values leave out spin–orbit coupling."], "caution": "The crystal's structure or ground state is in some doubt; see the notes after the results.", "structure": {"cell": {"a": 8.503, "c": 6.156}, "sites": [["Sc", "3f", 0.2362, 0, 0], ["Sc", "3g", 0.7661, 0, 0.5], ["Sc", "4h", "1/3", "2/3", 0.2417], ["In", "3f", 0.608, 0, 0], ["Bi", "3g", 0.3957, 0, 0.5]], "relaxed_in": "r²SCAN", "starting_structure": "a guess, made by putting other elements into another crystal's structure, and relaxing or resizing it with learned potentials"}, "values": {"mean_charges_e": {"Sc": 1.26, "In": -2.26, "Bi": -1.95}, "charges_of_unlike_sites_e": {"Sc1": 1.28, "Sc2": 1.14, "Sc3": 1.34}, "mean_basin_volumes_Å3": {"Sc": 15.1, "In": 38.6, "Bi": 39.5}}, "ground_state": {"method": "r²SCAN", "program": "our DFT code", "energy_above_hull_meV_per_atom": 1, "magnetic_order": "ferromagnetic", "kind_of_order_is_decided_in_this_method": false}, "notes_on_the_results": {"notes": ["The remaining notes are on the crystal's structure and ground state.", "The magnetic order is undecided, since the lowest states are too close to rank with confidence. DFT often gives a metal weak moments that the real one lacks, so this one's may not be real."]}, "run_times": {"this_property": ["Our DFT code, r²SCAN single point with Bader charges (16 atoms, 288 k-points, spin-polarised): 82 s on 16 vCPUs (AMD EPYC)."]}}